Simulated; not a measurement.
{"material": "amorphous Si₆₃Al₃₂Ti₅ oxynitride with 9% N", "family": "silicate, aluminate and oxynitride glasses", "design": {"Al": 32, "Mg": 0, "Sr": 0, "La": 0, "Y": 0, "Sc": 0, "Ta": 0, "Ti": 5, "nitrogen": 9}, "nominal_atomic_percent": {"Si": 22.82, "Al": 11.59, "Ti": 1.81, "O": 58.04, "N": 5.74}, "method": "One small cell of this glass, which a learned potential quenched from the melt. r²SCAN in the DFT code relaxed the atoms without spin, in a cell whose volume the potential had set, and HSE06 was run on the result. A gap lies between a cell's highest filled and lowest empty levels at Γ, so tail and defect states count. The formation energy is from the elements' crystals and O₂ and N₂ molecules, with no correction. The quench is many orders of magnitude faster than any real melt's, and the glass has no hydrogen or pores, so a deposited film may be denser or lighter. This composition may crystallise, unmix or lose nitrogen when it is really melted.", "check_against_measurements": "None of these values has been checked against measurements.", "atoms_in_the_cell": {"Al": 10, "N": 4, "O": 47, "Si": 18, "Ti": 1}, "shows_crystalline_order": false, "formation_energy_ev_per_atom": -2.769, "r2scan_gap_ev": 3.202, "hse06_gap_ev": 4.478, "relaxation": {"converged": true, "steps": 6, "energy_change_ev": -0.101, "largest_force_left_ev_per_angstrom": 0.047}, "structure_from_the_learned_potential": {"cubic_cell_side_angstrom": 10.335, "positions_angstrom": {"Al": [[5.701, 9.771, 2.476], [9.062, 6.899, 5.037], [1.435, 6.727, 5.82], [4.47, 9.593, 7.382], [10.292, 2.69, 10.221], [7.579, 4.114, 3.598], [4.721, 4.563, 4.651], [0.311, 7.703, 0.214], [6.788, 1.8, 4.775], [0.086, 2.003, 5.279]], "N": [[1.523, 5.32, 7.035], [4.142, 9.257, 3.39], [2.66, 3.272, 8.361], [0.74, 6.525, 1.568]], "O": [[0.623, 3.858, 0.977], [0.857, 9.654, 7.785], [8.587, 9.611, 7.443], [7.923, 2.301, 3.393], [6.045, 6.695, 7.467], [3.796, 2.539, 10.324], [4.914, 4.754, 8.845], [1.467, 8.443, 3.164], [7.6, 7.618, 5.521], [9.228, 7.724, 3.282], [2.836, 7.324, 4.971], [7.059, 1.193, 6.344], [10.139, 0.316, 5.607], [7.244, 5.543, 9.657], [2.933, 5.07, 0.409], [5.281, 8.63, 5.856], [3.437, 6.96, 2.298], [10.059, 3.682, 8.781], [3.963, 4.494, 3.049], [6.089, 0.569, 1.193], [7.048, 4.285, 7.255], [1.459, 2.727, 5.994], [6.924, 8.565, 2.286], [3.709, 4.099, 5.937], [7.694, 4.936, 2.088], [5.367, 5.628, 1.09], [8.308, 5.14, 4.879], [5.982, 9.904, 8.135], [9.277, 5.53, 7.171], [0.101, 2.01, 3.494], [9.019, 1.954, 1.02], [8.886, 10.276, 2.655], [10.298, 7.932, 6.083], [5.487, 6.112, 4.905], [6.143, 3.458, 4.486], [5.948, 0.41, 4.059], [7.694, 1.279, 8.953], [3.998, 0.317, 6.011], [9.047, 2.971, 5.927], [3.114, 0.355, 8.784], [1.613, 8.67, 10.026], [6.514, 3.314, 0.434], [3.258, 8.427, 7.885], [9.186, 8.443, 0.76], [0.552, 6.018, 9.509], [0.404, 6.217, 4.39], [1.194, 1.518, 9.973]], "Si": [[1.179, 5.271, 0.611], [2.357, 3.817, 6.725], [10.025, 9.492, 6.687], [3.978, 5.533, 1.855], [3.697, 3.972, 9.508], [9.198, 1.514, 2.647], [8.419, 4.361, 6.375], [2.147, 9.294, 8.66], [0.227, 5.069, 8.113], [0.46, 7.172, 3.051], [6.121, 7.187, 5.897], [3.028, 8.005, 3.503], [7.324, 0.307, 7.655], [8.495, 8.765, 2.168], [2.624, 1.822, 9.333], [4.738, 9.867, 4.838], [6.783, 4.896, 0.763], [6.339, 5.34, 8.295]], "Ti": [[7.16, 1.652, 0.287]]}}, "structure_relaxed_by_dft": {"cubic_cell_side_angstrom": 10.335, "positions_angstrom": {"Al": [[5.721, 9.782, 2.468], [9.067, 6.914, 5.051], [1.46, 6.74, 5.83], [4.46, 9.611, 7.372], [10.313, 2.672, 10.208], [7.543, 4.139, 3.602], [4.701, 4.573, 4.655], [0.326, 7.721, 0.222], [6.777, 1.805, 4.783], [0.105, 1.999, 5.29]], "N": [[1.491, 5.314, 7.021], [4.173, 9.242, 3.391], [2.661, 3.268, 8.369], [0.727, 6.514, 1.571]], "O": [[0.653, 3.839, 0.953], [0.838, 9.685, 7.79], [8.57, 9.601, 7.462], [7.916, 2.321, 3.392], [6.036, 6.665, 7.45], [3.755, 2.536, 0.024], [4.919, 4.72, 8.871], [1.48, 8.44, 3.166], [7.601, 7.64, 5.527], [9.247, 7.743, 3.283], [2.854, 7.295, 4.943], [7.058, 1.175, 6.34], [10.112, 0.312, 5.598], [7.235, 5.538, 9.654], [2.929, 5.071, 0.431], [5.27, 8.618, 5.865], [3.442, 6.976, 2.27], [10.078, 3.656, 8.762], [3.931, 4.515, 3.057], [6.139, 0.55, 1.169], [7.036, 4.261, 7.257], [1.487, 2.698, 6.007], [6.933, 8.551, 2.299], [3.715, 4.129, 5.96], [7.671, 4.949, 2.079], [5.349, 5.6, 1.077], [8.295, 5.151, 4.891], [5.962, 9.91, 8.154], [9.242, 5.535, 7.203], [0.112, 2.027, 3.498], [9.04, 1.958, 1.028], [8.871, 10.297, 2.668], [10.299, 7.941, 6.097], [5.516, 6.104, 4.867], [6.126, 3.461, 4.493], [5.971, 0.4, 4.053], [7.704, 1.284, 8.947], [4.034, 0.343, 5.998], [9.064, 2.986, 5.938], [3.125, 0.359, 8.769], [1.638, 8.652, 10.005], [6.537, 3.299, 0.435], [3.218, 8.449, 7.819], [9.209, 8.479, 0.764], [0.536, 6.004, 9.515], [0.404, 6.23, 4.399], [1.182, 1.476, 9.948]], "Si": [[1.167, 5.267, 0.608], [2.355, 3.821, 6.734], [10.005, 9.506, 6.695], [3.96, 5.535, 1.854], [3.688, 3.956, 9.528], [9.204, 1.54, 2.665], [8.412, 4.36, 6.383], [2.143, 9.313, 8.644], [0.208, 5.058, 8.109], [0.474, 7.178, 3.057], [6.118, 7.183, 5.882], [3.043, 8.003, 3.488], [7.309, 0.297, 7.661], [8.498, 8.788, 2.175], [2.617, 1.813, 9.338], [4.761, 9.864, 4.842], [6.763, 4.88, 0.75], [6.329, 5.322, 8.289]], "Ti": [[7.198, 1.64, 0.288]]}}, "run_times": ["a learned potential's quench at 7 K/ps in LAMMPS, 4 melts to a run, 4 runs (398 to 403 atoms): 2,963 to 4,656 s each on 4 vCPUs (AMD EPYC, Intel Xeon).", "a learned potential's quench of 6 small cells in LAMMPS (80 atoms): 249 s on 4 vCPUs (AMD EPYC).", "r²SCAN relaxation, 6 runs (80 atoms): 25 to 101 s each on 16 vCPUs (AMD EPYC, Intel Xeon).", "r²SCAN single point, 6 runs (80 atoms): 6 to 15 s each on 16 vCPUs (AMD EPYC, Intel Xeon).", "HSE06 single point, 6 runs (80 atoms): 14 to 52 s each on 16 vCPUs (AMD EPYC, Intel Xeon)."]}